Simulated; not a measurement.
{"formula": "Sc4C7", "space_group": "P2_1/c", "property": "plasma frequency and Fermi velocity", "method": {"name": "r²SCAN", "program": "The DFT code and BoltzTraP2 26.3.1", "known_error": "In our tests on 28 metals, its plasma frequencies missed the measured ones by 13% in the median and were mostly too high, most of all in the magnets Fe and FeSn, at 1.7 and 2.6 times the measured."}, "notes": ["BoltzTraP2 interpolated the bands from 651 irreducible k-points. The sums over the Fermi surface are at 300 K, without spin–orbit coupling. The plasma frequency is Drude's, unscreened. All electrons are taken to have one mean free path λ, which isn't calculated. Correlations that make electrons heavier are left out."], "caution": "Some of these results are doubtful; see the notes after them.", "structure": {"cell": {"a": 3.435, "b": 13.122, "c": 6.017, "beta": 106.07}, "sites": [["Sc", "4e", 0.0676, 0.1548, 0.1598], ["Sc", "4e", 0.3634, 0.0528, 0.7395], ["C", "2a", 0, 0, 0], ["C", "4e", 0.2732, 0.6027, 0.0528], ["C", "4e", 0.3722, 0.7, 0.0428], ["C", "4e", 0.4652, 0.2093, 0.9237]], "relaxed_in": "r²SCAN", "starting_structure": "a guess, made by putting other elements into another crystal's structure, and relaxing or resizing it with learned potentials"}, "values": {"plasma_frequency_eV": 1.2, "rms_fermi_velocity_1e5_m_per_s": 4.67, "resistivity_times_mean_free_path_1e-16_ohm_m2": 164, "lowest_plasma_frequency_eV": 0.51, "highest_plasma_frequency_eV": 1.62, "resistivity_times_mean_free_path_along_best_axis_1e-16_ohm_m2": 94.5, "resistivity_times_mean_free_path_along_worst_axis_1e-16_ohm_m2": 695}, "ground_state": {"method": "r²SCAN", "program": "dft", "energy_above_hull_meV_per_atom": 33, "magnetic_order": "none"}, "notes_on_the_results": {"notes": ["The plasma frequency is 1.62 eV along b, 1.20 at 23° from [101] and 0.51 at 9° from [10−1], with a root mean square of 1.20. On their own k-mesh, these sums have 0.030 states per eV and atom at the Fermi level.", "The resistivity times λ is 94.5 × 10⁻¹⁶ Ω m² along b, 159 at 23° from [101] and 695 at 8° from [10−1], with a harmonic mean of 164.", "In this method it has few carriers, whose number rests on a slight overlap of the bands, so these figures are only rough."]}, "run_times": {"this_property": ["r²SCAN single point with band energies, 5 runs (22 atoms, 180 k-points): from 18 s (bands at 100 k-points) to 41 s (bands at 651 k-points) on 16 vCPUs (AMD EPYC), summing to 2.4 min.", "BoltzTraP2, band interpolation and Boltzmann transport, 3 runs (22 atoms, 4 bands): from 3 s (100 irreducible k-points) to 4 s (651 irreducible k-points) on 4 vCPUs (AMD EPYC), summing to 10 s.", "Together these used 39 vCPU-minutes."]}}